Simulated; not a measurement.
{"formula": "Hf2RuGa3", "space_group": "P6_3/mmc", "property": "Bader charges", "method": {"name": "r²SCAN, with Bader's analysis of the density", "program": "our DFT code", "known_error": "In our tests on over 100 crystals, our DFT code's and VASP's mean charges of an element differed by 0.01 e in the median, and by about 0.3 e at most, in perchlorates, where our DFT code's match a calculation with all the electrons."}, "notes": ["A Bader charge is not an oxidation state: in a salt it's usually smaller, and in an alloy it also counts how the atoms share the space.", "Our own script averages the atoms' charges, and gives any maximum of the density on a bond between two like atoms of a non-metal or metalloid to those atoms.", "Electrons between the atoms, as in an electride, count as an atom's unless the density has a maximum there.", "The values leave out spin–orbit coupling."], "caution": "The crystal's structure or ground state is in some doubt; see the notes after the results.", "structure": {"cell": {"a": 5.194, "c": 8.38}, "sites": [["Hf", "4f", "1/3", "2/3", 0.0566], ["Ru", "2a", 0, 0, 0], ["Ga", "6h", 0.8312, 0.6624, 0.25]], "relaxed_in": "r²SCAN", "starting_structure": "a guess, made by putting other elements into another crystal's structure, and relaxing or resizing it with learned potentials"}, "values": {"mean_charges_e": {"Hf": 1.27, "Ru": -1.41, "Ga": -0.38}, "mean_basin_volumes_Å3": {"Hf": 15.5, "Ru": 20.4, "Ga": 15.5}}, "ground_state": {"method": "r²SCAN", "program": "our DFT code", "energy_above_hull_meV_per_atom": 25, "magnetic_order": "ferromagnetic", "kind_of_order_is_decided_in_this_method": false}, "notes_on_the_results": {"notes": ["The remaining notes are on the crystal's structure and ground state.", "The magnetic order is undecided, since the lowest states are too close to rank with confidence. DFT often gives a metal weak moments that the real one lacks, so this one's may not be real."]}, "run_times": {"this_property": ["Our DFT code, r²SCAN single point with Bader charges (12 atoms, 600 k-points, spin-polarised): 48 s on 16 vCPUs (AMD EPYC)."]}}